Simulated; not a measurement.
{"series": "Guests on sites of Ga at the intrinsic stacking fault on (1 1 1) in zinc-blende GaSb", "what_changes": "the guest", "about": "These values are gathered from the members' own records, and the series may have further members that aren't given here. A pair of members is compared in the methods that have both. The methods disagree on it if two put it in opposite orders, each by more than any stated margin, and it's otherwise too close to tell if one is within that margin. Signs are counted likewise. A percentage is null where the mean size is within the margin. Agreement between methods doesn't show that they're right.", "quantities": [{"quantity": "the segregation energy on the site nearest the fault's middle, in eV", "methods_and_checks": [{"for": ["Be on a site of Ga, at a charge of −1", "Mg on a site of Ga, at a charge of −1", "Ca on a site of Ga, at a charge of −1", "Mn on a site of Ga, at a charge of −1", "Zn on a site of Ga, at a charge of −1", "Cd on a site of Ga, at a charge of −1"], "about": "Each energy is against a site far from the fault, and is negative where the fault binds the guest. The fault is polar: in r²SCAN an electron's potential energy steps by −0.018 eV across it, as the height rises towards the cation face. So a negative guest lies 0.018 eV higher anywhere below the fault, until free carriers screen the step. Its energies are shifted to count from the crystal on the other side, with the repeated cell's own field taken out. Every method takes r²SCAN's step, so they agree more than they otherwise would. r²SCAN relaxed a member in the DFT code, with plane waves and PAW, and any other functional is a single point on that structure, scaled to its own volume but for HSE06 and TASK. No segregation energy has been checked against a measurement."}, {"for": ["B on a site of Ga, neutral", "Al on a site of Ga, neutral", "Sc on a site of Ga, neutral", "Fe on a site of Ga, neutral", "Y on a site of Ga, neutral", "In on a site of Ga, neutral", "Sb on a site of Ga, neutral", "Tl on a site of Ga, neutral"], "about": "Each energy is against a site far from the fault, and is negative where the fault binds the guest. r²SCAN relaxed a member in the DFT code, with plane waves and PAW, and any other functional is a single point on that structure, scaled to its own volume but for HSE06 and TASK. No segregation energy has been checked against a measurement."}, {"for": ["C on a site of Ga, at a charge of +1", "Si on a site of Ga, at a charge of +1", "Ti on a site of Ga, at a charge of +1", "Ge on a site of Ga, at a charge of +1", "Zr on a site of Ga, at a charge of +1", "Sn on a site of Ga, at a charge of +1"], "about": "Each energy is against a site far from the fault, and is negative where the fault binds the guest. The fault is polar: in r²SCAN an electron's potential energy steps by −0.018 eV across it, as the height rises towards the cation face. So a positive guest lies 0.018 eV higher anywhere above the fault, until free carriers screen the step. Its energies are shifted to count from the crystal on the other side, with the repeated cell's own field taken out. Every method takes r²SCAN's step, so they agree more than they otherwise would. r²SCAN relaxed a member in the DFT code, with plane waves and PAW, and any other functional is a single point on that structure, scaled to its own volume but for HSE06 and TASK. No segregation energy has been checked against a measurement."}], "members": [{"member": "Be on a site of Ga, at a charge of −1", "r2SCAN": 0.051, "HSE06": 0.046, "PBEsol": 0.047}, {"member": "B on a site of Ga, neutral", "r2SCAN": 0.032, "HSE06": 0.027, "PBEsol": 0.021}, {"member": "C on a site of Ga, at a charge of +1", "r2SCAN": 0.009, "HSE06": 0.001, "PBEsol": -0.003}, {"member": "Mg on a site of Ga, at a charge of −1", "r2SCAN": -0.027, "HSE06": -0.024, "PBEsol": -0.025}, {"member": "Al on a site of Ga, neutral", "r2SCAN": -0.013, "HSE06": -0.011, "PBEsol": -0.016}, {"member": "Si on a site of Ga, at a charge of +1", "r2SCAN": -0.007, "HSE06": -0.002, "PBEsol": -0.011}, {"member": "Ca on a site of Ga, at a charge of −1", "r2SCAN": -0.148, "HSE06": -0.131, "PBEsol": -0.139}, {"member": "Sc on a site of Ga, neutral", "r2SCAN": -0.121, "HSE06": -0.104, "PBEsol": -0.127}, {"member": "Ti on a site of Ga, at a charge of +1", "r2SCAN": -0.114, "HSE06": -0.094, "PBEsol": -0.131}, {"member": "Mn on a site of Ga, at a charge of −1", "r2SCAN": -0.014, "HSE06": -0.018, "PBEsol": -0.01}, {"member": "Fe on a site of Ga, neutral", "note": "In HSE06 the DFT code warned of gap_may_close. That is a numerical caution on a cell with little or no gap, and not a finding.", "r2SCAN": -0.042, "HSE06": -0.059, "PBEsol": -0.058}, {"member": "Zn on a site of Ga, at a charge of −1", "r2SCAN": 0.028, "HSE06": 0.021, "PBEsol": 0.03}, {"member": "Ge on a site of Ga, at a charge of +1", "r2SCAN": -0.003, "HSE06": 0.001, "PBEsol": -0.005}, {"member": "Y on a site of Ga, neutral", "r2SCAN": -0.184, "HSE06": -0.162, "PBEsol": -0.186}, {"member": "Zr on a site of Ga, at a charge of +1", "r2SCAN": -0.169, "HSE06": -0.147, "PBEsol": -0.185}, {"member": "Cd on a site of Ga, at a charge of −1", "r2SCAN": -0.012, "HSE06": -0.012, "PBEsol": -0.003}, {"member": "In on a site of Ga, neutral", "r2SCAN": -0.033, "HSE06": -0.028, "PBEsol": -0.029}, {"member": "Sn on a site of Ga, at a charge of +1", "r2SCAN": -0.03, "HSE06": -0.022, "PBEsol": -0.03}, {"member": "Sb on a site of Ga, neutral", "r2SCAN": -0.22, "HSE06": -0.204, "PBEsol": -0.213}, {"member": "Tl on a site of Ga, neutral", "r2SCAN": -0.032, "HSE06": -0.025, "PBEsol": -0.026}], "agreement": {"margin": 0.01, "all methods": {"on_each_member's_sign": {"agree": 15, "disagree": 0, "too_close_to_tell": 5}, "on_each_pair's_order": {"agree": 157, "disagree": 0, "too_close_to_tell": 33}}, "HSE06 against r2SCAN": {"on_each_member's_sign": {"agree": 17, "disagree": 0, "too_close_to_tell": 3}, "on_each_pair's_order": {"agree": 164, "disagree": 0, "too_close_to_tell": 26}, "mean_difference": 0.0051, "mean_absolute_difference_as_percent_of_the_mean_size": 15.1, "mean_absolute_difference_in_changes_between_members_as_percent_of_their_mean_size": 14.9}, "PBEsol against r2SCAN": {"on_each_member's_sign": {"agree": 15, "disagree": 0, "too_close_to_tell": 5}, "on_each_pair's_order": {"agree": 162, "disagree": 0, "too_close_to_tell": 28}, "mean_difference": -0.0025, "mean_absolute_difference_as_percent_of_the_mean_size": 10.6, "mean_absolute_difference_in_changes_between_members_as_percent_of_their_mean_size": 11.2}}}, {"quantity": "the segregation energy on the next site, 3.1 Å from the fault's middle, in eV", "methods_and_checks": [{"for": ["Be on a site of Ga, at a charge of −1", "Mg on a site of Ga, at a charge of −1", "Ca on a site of Ga, at a charge of −1", "Mn on a site of Ga, at a charge of −1", "Zn on a site of Ga, at a charge of −1", "Cd on a site of Ga, at a charge of −1"], "about": "Each energy is against a site far from the fault, and is negative where the fault binds the guest. The fault is polar: in r²SCAN an electron's potential energy steps by −0.018 eV across it, as the height rises towards the cation face. So a negative guest lies 0.018 eV higher anywhere below the fault, until free carriers screen the step. Its energies are shifted to count from the crystal on the other side, with the repeated cell's own field taken out. Every method takes r²SCAN's step, so they agree more than they otherwise would. r²SCAN relaxed a member in the DFT code, with plane waves and PAW, and any other functional is a single point on that structure, scaled to its own volume but for HSE06 and TASK. No segregation energy has been checked against a measurement."}, {"for": ["B on a site of Ga, neutral", "Al on a site of Ga, neutral", "Sc on a site of Ga, neutral", "Fe on a site of Ga, neutral", "Y on a site of Ga, neutral", "In on a site of Ga, neutral", "Sb on a site of Ga, neutral", "Tl on a site of Ga, neutral"], "about": "Each energy is against a site far from the fault, and is negative where the fault binds the guest. r²SCAN relaxed a member in the DFT code, with plane waves and PAW, and any other functional is a single point on that structure, scaled to its own volume but for HSE06 and TASK. No segregation energy has been checked against a measurement."}, {"for": ["C on a site of Ga, at a charge of +1", "Si on a site of Ga, at a charge of +1", "Ti on a site of Ga, at a charge of +1", "Ge on a site of Ga, at a charge of +1", "Zr on a site of Ga, at a charge of +1", "Sn on a site of Ga, at a charge of +1"], "about": "Each energy is against a site far from the fault, and is negative where the fault binds the guest. The fault is polar: in r²SCAN an electron's potential energy steps by −0.018 eV across it, as the height rises towards the cation face. So a positive guest lies 0.018 eV higher anywhere above the fault, until free carriers screen the step. Its energies are shifted to count from the crystal on the other side, with the repeated cell's own field taken out. Every method takes r²SCAN's step, so they agree more than they otherwise would. r²SCAN relaxed a member in the DFT code, with plane waves and PAW, and any other functional is a single point on that structure, scaled to its own volume but for HSE06 and TASK. No segregation energy has been checked against a measurement."}], "members": [{"member": "Be on a site of Ga, at a charge of −1", "r2SCAN": 0.045, "HSE06": 0.043, "PBEsol": 0.046}, {"member": "B on a site of Ga, neutral", "r2SCAN": 0.046, "HSE06": 0.042, "PBEsol": 0.039}, {"member": "C on a site of Ga, at a charge of +1", "r2SCAN": 0.042, "HSE06": 0.037, "PBEsol": 0.032}, {"member": "Mg on a site of Ga, at a charge of −1", "r2SCAN": -0.007, "HSE06": -0.006, "PBEsol": -0.005}, {"member": "Al on a site of Ga, neutral", "r2SCAN": -0.007, "HSE06": -0.005, "PBEsol": -0.007}, {"member": "Si on a site of Ga, at a charge of +1", "r2SCAN": 0.001, "HSE06": 0.005, "PBEsol": -0.002}, {"member": "Ca on a site of Ga, at a charge of −1", "r2SCAN": -0.047, "HSE06": -0.042, "PBEsol": -0.049}, {"member": "Sc on a site of Ga, neutral", "r2SCAN": -0.072, "HSE06": -0.062, "PBEsol": -0.08}, {"member": "Ti on a site of Ga, at a charge of +1", "r2SCAN": -0.089, "HSE06": -0.074, "PBEsol": -0.102}, {"member": "Mn on a site of Ga, at a charge of −1", "r2SCAN": -0.005, "HSE06": -0.006, "PBEsol": -0.003}, {"member": "Fe on a site of Ga, neutral", "note": "In HSE06 the DFT code warned of gap_may_close. That is a numerical caution on a cell with little or no gap, and not a finding.", "r2SCAN": -0.033, "HSE06": -0.047, "PBEsol": -0.045}, {"member": "Zn on a site of Ga, at a charge of −1", "r2SCAN": 0.024, "HSE06": 0.018, "PBEsol": 0.027}, {"member": "Ge on a site of Ga, at a charge of +1", "r2SCAN": -0.004, "HSE06": 0.0, "PBEsol": -0.006}, {"member": "Y on a site of Ga, neutral", "r2SCAN": -0.086, "HSE06": -0.075, "PBEsol": -0.093}, {"member": "Zr on a site of Ga, at a charge of +1", "r2SCAN": -0.111, "HSE06": -0.098, "PBEsol": -0.125}, {"member": "Cd on a site of Ga, at a charge of −1", "r2SCAN": 0.001, "HSE06": 0.0, "PBEsol": 0.007}, {"member": "In on a site of Ga, neutral", "r2SCAN": -0.021, "HSE06": -0.018, "PBEsol": -0.019}, {"member": "Sn on a site of Ga, at a charge of +1", "r2SCAN": -0.024, "HSE06": -0.018, "PBEsol": -0.024}, {"member": "Sb on a site of Ga, neutral", "r2SCAN": -0.037, "HSE06": -0.036, "PBEsol": -0.032}, {"member": "Tl on a site of Ga, neutral", "r2SCAN": -0.024, "HSE06": -0.021, "PBEsol": -0.021}], "agreement": {"margin": 0.01, "all methods": {"on_each_member's_sign": {"agree": 14, "disagree": 0, "too_close_to_tell": 6}, "on_each_pair's_order": {"agree": 161, "disagree": 0, "too_close_to_tell": 29}}, "HSE06 against r2SCAN": {"on_each_member's_sign": {"agree": 14, "disagree": 0, "too_close_to_tell": 6}, "on_each_pair's_order": {"agree": 163, "disagree": 0, "too_close_to_tell": 27}, "mean_difference": 0.00225, "mean_absolute_difference_as_percent_of_the_mean_size": 15.3, "mean_absolute_difference_in_changes_between_members_as_percent_of_their_mean_size": 15.5}, "PBEsol against r2SCAN": {"on_each_member's_sign": {"agree": 14, "disagree": 0, "too_close_to_tell": 6}, "on_each_pair's_order": {"agree": 161, "disagree": 0, "too_close_to_tell": 29}, "mean_difference": -0.0027, "mean_absolute_difference_as_percent_of_the_mean_size": 14.0, "mean_absolute_difference_in_changes_between_members_as_percent_of_their_mean_size": 14.1}}}]}